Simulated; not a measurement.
{"formula": "LaAc3Al4O12", "space_group": "R-3m", "property": "Bader charges", "method": {"name": "r²SCAN, with Bader's analysis of the density", "program": "our DFT code", "known_error": "In our tests on over 100 crystals, our DFT code's and VASP's mean charges of an element differed by 0.01 e in the median, and by about 0.3 e at most, in perchlorates, where our DFT code's match a calculation with all the electrons."}, "notes": ["A Bader charge is not an oxidation state: in a salt it's usually smaller, and in an alloy it also counts how the atoms share the space.", "Our own script averages the atoms' charges, and gives any maximum of the density on a bond between two like atoms of a non-metal or metalloid to those atoms.", "The values leave out spin–orbit coupling.", "The remaining notes are on the crystal's structure and ground state.", "The gap in r²SCAN is typically 20 to 30% too narrow, by our tests.", "With spin–orbit coupling a gap in r²SCAN is usually too narrow, so it needn't be nearer the real one than the gap without."], "structure": {"cell": {"a": 5.437, "c": 26.627}, "sites": [["La", "3a", 0, 0, 0], ["Al", "6c", 0, 0, 0.1246], ["Al", "6c", 0, 0, 0.3746], ["Ac", "3b", 0, 0, 0.5], ["Ac", "6c", 0, 0, 0.2505], ["O", "9d", 0.5, 0, 0.5], ["O", "9e", 0.5, 0, 0], ["O", "18h", 0.1657, 0.8343, 0.0825]], "relaxed_in": "r²SCAN", "starting_structure": "a guess, made by putting other elements into another crystal's structure, and relaxing or resizing it with learned potentials"}, "values": {"mean_charges_e": {"La": 2.16, "Al": 2.59, "Ac": 2.27, "O": -1.61}, "mean_basin_volumes_Å3": {"La": 17.0, "Al": 3.2, "Ac": 18.5, "O": 11.8}}, "ground_state": {"method": "r²SCAN", "program": "our DFT code", "energy_above_hull_meV_per_atom": 4, "magnetic_order": "none"}, "run_times": {"this_property": ["Our DFT code, r²SCAN single point with Bader charges (20 atoms, 196 k-points): 40 s on 4 vCPUs (Intel Xeon)."]}}